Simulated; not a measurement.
{"formula": "Fr2LiTlF6", "space_group": "Fm-3m", "property": "orbital make-up of the electronic states", "method": {"name": "r²SCAN, with Löwdin's projections of the states", "program": "our DFT code", "known_error": "In our tests on 61 crystals, our DFT code and VASP agreed within 0.05 eV on a centre and 1 point on a share nine times in ten, but another choice of orbitals often changes a share by 10 to 60% of itself, and typically moves a centre by 0.1 eV, or by 0.3 for an early metal's d and 0.7 for a metal's p."}, "notes": ["Our DFT code projects the states on free atoms' orbitals, made orthogonal by Löwdin's method, and our own script averages over energy, so counts and shares are approximate.", "A shell's centre is the mean energy of the middle 80% of its filled states, over all its element's atoms, and its marks are the means around their 10% and 90% points. Its count includes its share of the bonds, so a formally empty shell has one too.", "What a shell has below the lowest energy that is counted, as in the 2s bands of N, O and F, is left out, so its count can be short.", "Energies are from the valence-band top, and states are counted down to −12 eV, or −17 for Tl 6s. A shell may have gaps between its marks, so its centre is a mean and needn't be a level. Weight in a distant band can pull a mark far out, and the centre too.", "The shares of the highest filled and the lowest empty state are means over any states that are degenerate with them. Those within 0.3 eV can differ, since a flatter band nearby can outweigh that state.", "The rest of the states lies in shells that aren't named, such as most elements' outer s, or in no orbital, as between the atoms. Most metals' empty p shells aren't projected on, so their neighbours' counts and shares take in part of that weight.", "These states are calculated without spin–orbit coupling, which would split Tl 6p.", "The remaining notes are on the crystal's structure and ground state.", "Nearly all the compounds of Fr from which the hull is built are copies of like elements' compounds, so a missing competing phase is likelier than usual.", "The gap of a halide in r²SCAN is typically 25 to 35% too narrow, by our tests.", "With spin–orbit coupling a gap in r²SCAN is usually too narrow, so it needn't be nearer the real one than the gap without."], "values": {"filled_shells": {"Tl 6s": {"electrons_per_atom": 0.7, "centre_eV": -4.35, "lower_mark_eV": -4.4, "upper_mark_eV": -4.3}, "Tl 6p": {"electrons_per_atom": 0.6, "centre_eV": -2.59, "lower_mark_eV": -3.6, "upper_mark_eV": -1.5}, "F 2p": {"electrons_per_atom": 5.7, "centre_eV": -0.98, "lower_mark_eV": -3.1, "upper_mark_eV": -0.2}}, "shares_within_0.3_eV_of_the_valence_band_top_percent": {"F 2p": 82, "the rest": 18}, "shares_within_0.3_eV_of_the_conduction_band_bottom_percent": {"Tl 6s": 42, "F 2p": 28, "the rest": 29}, "shares_of_the_highest_filled_state_percent": {"F 2p": 72, "the rest": 28}, "shares_of_the_lowest_empty_state_percent": {"Tl 6s": 40, "F 2p": 25, "the rest": 35}}, "structure": {"cell": {"a": 8.912}, "sites": [["Fr", "8c", 0.25, 0.25, 0.25], ["Li", "4a", 0, 0, 0], ["Tl", "4b", 0.5, 0.5, 0.5], ["F", "24e", 0.2531, 0, 0]], "relaxed_in": "r²SCAN", "starting_structure": "a guess, made by putting other elements into another crystal's structure, with its cell estimated from like compounds, by learned potentials and a fit to DFT's volumes"}, "ground_state": {"method": "r²SCAN", "program": "our DFT code", "energy_above_hull_meV_per_atom": 22, "magnetic_order": "none"}, "run_times": {"this_property": ["Our DFT code, r²SCAN single point with density of states (10 atoms, 5×5×5 k-mesh, 11×11×11 k-mesh for the density of states): 12 s on 16 vCPUs (Intel Xeon)."]}}